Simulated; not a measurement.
{"formula": "Pt6SnTe2", "space_group": "I4mm", "property": "Bader charges", "method": {"name": "r²SCAN, with Bader's analysis of the density", "program": "our DFT code", "known_error": "In our tests on over 100 crystals, our DFT code's and VASP's mean charges of an element differed by 0.01 e in the median, and by about 0.3 e at most, in perchlorates, where our DFT code's match a calculation with all the electrons."}, "notes": ["Sites are numbered by element in the order of the structure's list, and are given only where an element's atoms differ by 0.05 e or more.", "A Bader charge is not an oxidation state: in a salt it's usually smaller, and in an alloy it also counts how the atoms share the space.", "Our own script averages the atoms' charges, and gives any maximum of the density on a bond between two like atoms of a non-metal or metalloid to those atoms.", "Electrons between the atoms, as in an electride, count as an atom's unless the density has a maximum there.", "The values leave out spin–orbit coupling."], "structure": {"cell": {"a": 4.072, "c": 20.765}, "sites": [["Pt", "2a", 0, 0, 0], ["Pt", "2a", 0, 0, 0.2974], ["Pt", "4b", 0, 0.5, 0.0952], ["Pt", "4b", 0, 0.5, 0.403], ["Sn", "2a", 0, 0, 0.4964], ["Te", "2a", 0, 0, 0.1758], ["Te", "2a", 0, 0, 0.8126]], "relaxed_in": "r²SCAN", "starting_structure": "a guess, made by putting other elements into another crystal's structure, and relaxing or resizing it with learned potentials"}, "values": {"mean_charges_e": {"Pt": -0.38, "Sn": 1.25, "Te": 0.51}, "charges_of_unlike_sites_e": {"Pt1": -0.43, "Pt2": -0.37, "Pt3": -0.36, "Pt4": -0.37}, "mean_basin_volumes_Å3": {"Pt": 18.5, "Sn": 13.7, "Te": 23.6}}, "ground_state": {"method": "r²SCAN", "program": "our DFT code", "energy_above_hull_meV_per_atom": 116, "magnetic_order": "none"}, "run_times": {"this_property": ["Our DFT code, r²SCAN single point with Bader charges (9 atoms, 576 k-points): 44 s on 4 vCPUs (Intel Xeon)."]}}